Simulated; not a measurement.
{"formula": "Li2CrPoO6", "space_group": "R3", "property": "orbital make-up of the electronic states", "method": {"name": "r²SCAN, with Löwdin's projections of the states", "program": "our DFT code", "known_error": "In our tests on 61 crystals, our DFT code and VASP agreed within 0.05 eV on a centre and 1 point on a share nine times in ten, but another choice of orbitals often changes a share by 10 to 60% of itself, and typically moves a centre by 0.1 eV, or by 0.3 for an early metal's d and 0.7 for a metal's p."}, "notes": ["Our DFT code projects the states on free atoms' orbitals, made orthogonal by Löwdin's method, and our own script averages over energy, so counts and shares are approximate.", "A shell's centre is the mean energy of the middle 80% of its filled states, over all its element's atoms, and its marks are the means around their 10% and 90% points. Its count includes its share of the bonds, so a formally empty shell has one too.", "What a shell has below the lowest energy that is counted, as in the 2s bands of N, O and F, is left out, so its count can be short.", "Energies are from the valence-band top, and states are counted down to −12 eV. A shell may have gaps between its marks, so its centre is a mean and needn't be a level. Weight in a distant band can pull a mark far out, and the centre too.", "The shares of the highest filled and the lowest empty state are means over any states that are degenerate with them. Those within 0.3 eV can differ, since a flatter band nearby can outweigh that state.", "The rest of the states lies in shells that aren't named, such as most elements' outer s, or in no orbital, as between the atoms. Most metals' empty p shells aren't projected on, so their neighbours' counts and shares take in part of that weight.", "These states are calculated without spin–orbit coupling, which would split Po 6p.", "The remaining notes are on the crystal's structure and ground state.", "Nearly all the compounds of Po from which the hull is built are copies of like elements' compounds, so a missing competing phase is likelier than usual."], "caution": "The crystal's structure or ground state is in some doubt; see the notes after the results.", "values": {"filled_shells": {"Cr 3d": {"electrons_per_atom": 3.9, "centre_eV": -4.27, "lower_mark_eV": -5.4, "upper_mark_eV": -2.0}, "Po 6p": {"electrons_per_atom": 1.7, "centre_eV": -4.02, "lower_mark_eV": -5.5, "upper_mark_eV": -1.3}, "O 2p": {"electrons_per_atom": 4.9, "centre_eV": -2.58, "lower_mark_eV": -5.0, "upper_mark_eV": -0.7}}, "shares_within_0.3_eV_of_the_valence_band_top_percent": {"O 2p": 77, "Cr 3d": 7, "Po 6p": 4, "the rest": 12}, "shares_within_0.3_eV_of_the_conduction_band_bottom_percent": {"Cr 3d": 56, "O 2p": 35, "Po 6p": 3, "the rest": 6}, "shares_of_the_highest_filled_state_percent": {"O 2p": 76, "Po 6p": 6, "Cr 3d": 5, "the rest": 14}, "shares_of_the_lowest_empty_state_percent": {"Cr 3d": 58, "O 2p": 31, "Po 6p": 4, "the rest": 7}}, "structure": {"cell": {"a": 5.175, "c": 14.423}, "sites": [["Li", "3a", 0, 0, 0], ["Li", "3a", 0, 0, 0.4781], ["Cr", "3a", 0, 0, 0.2015], ["Po", "3a", 0, 0, 0.7089], ["O", "9b", -0.0065, 0.287, 0.2486], ["O", "9b", 0.0414, 0.6633, 0.7652]], "relaxed_in": "r²SCAN", "starting_structure": "a guess, made by putting other elements into another crystal's structure, with its cell estimated from like compounds, by learned potentials and a fit to DFT's volumes"}, "ground_state": {"method": "r²SCAN", "program": "our DFT code", "energy_above_hull_meV_per_atom": 177, "magnetic_order": "none", "kind_of_order_is_decided_in_this_method": false}, "notes_on_the_results": {"notes": ["The remaining notes are on the crystal's structure and ground state.", "The crystal's relaxation moved far from the starting structure.", "A rougher run with a net moment of 1 μB held in the primitive cell lay 33 meV per atom lower, so a state with moments probably lies lower.", "Spin–orbit coupling narrows the gap in r²SCAN little, if at all. In our tests on such compounds of Pb, Bi or Po, that gap was typically 20 to 30% narrower than HSE06's, which may itself be too wide."]}, "run_times": {"this_property": ["Our DFT code, r²SCAN single point with density of states (10 atoms, 6×6×6 k-mesh, 13×13×13 k-mesh for the density of states): 38 s on 16 vCPUs (Intel Xeon)."]}}